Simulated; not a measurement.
{"title": "Diffusion of Cd through Ta₅N₆, as an interstitial", "series": ["Cd in conducting nitrides, between the sites", "Guests in Ta₅N₆, between the sites"], "method": "Plane-wave PAW DFT in our DFT code, in a neutral periodic cell of the ideal crystal, of fixed size, at 0 K, with no zero-point energy or spin–orbit coupling. The learned potentials PET-MAD-S 1.6 and PET-OMat-S 1.0 proposed starting structures, and give none of the values. r²SCAN relaxed them with quicker settings: a 2×2×1 k-mesh, a smearing of 0.2 eV, coarser grids, larger cores for a host's late metals, and plane waves that fade out around 390 eV. r²SCAN's energies are single points at those structures, on a 7×7×3 mesh (interpolated from a coarser one) with that cutoff at 510 eV and a search for lower electronic and magnetic states, and are extrapolated from a smearing of 0.1 eV to none. PBEsol, RPBE and optB86b-vdW gave single points on the coarse mesh, with spin only where r²SCAN has moments and with those structures stretched to each one's own lattice, and take r²SCAN's correction for the mesh. Tantalum has 13 valence electrons.", "search": "As the barrier was high, each potential led a search of its own. In the one that is kept, the potential found 109 forms and tried 383 paths between them. Over both, r²SCAN made 50 relaxations, screened the saddles that could matter by single points, and made 14 climbing-image elastic bands, from bent starts. No saddle's vibrations were calculated. The search lets the guest push out a host atom that stays near, but adds no other defect to the ideal crystal. This is diffusion through the perfect lattice, while in a real film grain boundaries are often much faster.", "definitions": "The migration barrier is the highest saddle of the lowest path found on which the guest can travel without end, over the defect's lowest form. The highest saddle over the guest's own element is the solution energy plus the barrier. The guest comes from hexagonal close-packed Cd. A relaxation volume is by how much the defect would swell the crystal at a fixed shape (which the bulk modulus also assumes), and directions are on the conventional cell's three axes.", "known_errors": "Interstitials' barriers in compounds haven't been checked against measurements. In tests, a final mesh 1.6 times as dense moved 9 barriers by 0.01 eV on average (0.4% of their size, and 0.03 eV at most), and 21 vacancies' formation energies by 0.03 eV on average (1.4% of their size, and 0.13 eV at most). Cells of twice the size moved 14 barriers by 0.09 eV on average (3.0% of their size, and 0.39 eV at most), and 12 vacancies' formation energies by 0.07 eV on average (2.3% of their size, and 0.29 eV at most). VASP in our DFT code's place moved 7 barriers by 0.01 eV on average (0.3% of their size, and 0.02 eV at most), and 4 vacancies' formation energies by 0.01 eV on average (0.3% of their size, and 0.02 eV at most). The search can miss a lower path or form. Of 53 routes that a test searched again, twice as hard and with other potentials, 4 ended with a saddle or a resting form over 0.1 eV lower, and 2 with one that much higher, by up to 23% of the barrier. ", "host": {"name": "Ta₅N₆", "structure": "Nb₅N₆ type, with ordered metal vacancies", "space_group": "P6_3/mcm (193)", "r²SCAN lattice constants, Å": [5.186, 5.186, 10.42], "r²SCAN bulk modulus, GPa": 306, "supercell": "176 sites, at least 10.37 Å from their images", "formation energy, eV per atom": {"r²SCAN": -1.3, "PBEsol": -1.31, "RPBE": -0.93, "optB86b-vdW": -1.3}, "r²SCAN mean Bader charges, e": {"Ta": 2.05, "N": -1.71}}, "values": {"migration barrier, eV": {"PBEsol": 4.57, "RPBE": 4.04, "optB86b-vdW": 4.4}, "solution energy, eV": {"r²SCAN": 4.29, "PBEsol": 4.35, "RPBE": 4.69, "optB86b-vdW": 4.28}, "highest saddle over the guest's own element, eV": {"PBEsol": 8.91, "RPBE": 8.72, "optB86b-vdW": 8.68}, "directions": "That barrier is for travel within the (0 0 1) plane or any equivalent.", "migration barrier in all three dimensions (an upper bound), eV": {"RPBE": 7.91, "optB86b-vdW": 8.52}}, "rates": {"about": "Each is log₁₀ of a rate in s⁻¹, as ν exp(−E/kT) with that functional's energy. ν is 3.6 THz, the frequency in a sine-shaped well of the limiting hop's r²SCAN height, length and mass. That leaves out the entropy and the number of equivalent hops, which can add two or more decades, and an error of 0.1 eV is 0.75 decades at 400 °C.", "one interstitial's passages over the highest saddle": {"100 °C": {"r²SCAN": -46.5, "PBEsol": -49.1, "RPBE": -41.9, "optB86b-vdW": -46.9}, "400 °C": {"r²SCAN": -20.2, "PBEsol": -21.6, "RPBE": -17.7, "optB86b-vdW": -20.4}, "800 °C": {"r²SCAN": -8.0, "PBEsol": -8.9, "RPBE": -6.4, "optB86b-vdW": -8.1}}}, "the lowest form, in r²SCAN": {"form": "The guest lies off the sites, 2.15 Å from the nearest.", "guest's nearest atoms' distances, Å": {"N": [2.24, 2.25, 2.25, 2.27, 2.27, 2.27]}, "guest's Bader charge, e": 1.17, "guest's Bader volume, Å³": 11.3, "guest's moment, μB": 0.0, "relaxation volume, Å³": 11.7, "atoms around the guest (x y z from it, Å)": "N -0.91 -1.57 1.31; N 0.94 -1.57 -1.31; N -1.83 0.03 -1.31; N -0.89 1.63 1.30; N 1.86 0.04 1.30; N 0.93 1.62 -1.29; Ta -0.83 -1.44 -2.67; Ta 0.02 -3.15 0.01; Ta -2.74 -1.55 0.01; Ta 0.87 -1.43 2.67; Ta -1.67 0.04 2.67; Ta 0.01 3.17 0.01; Ta 2.74 1.60 0.01; Ta 1.71 0.02 -2.67; Ta -0.83 1.49 -2.67; Ta 2.77 -1.56 -0.01; Ta -2.73 1.62 -0.01; Ta 0.87 1.50 2.67"}, "the highest saddle, in r²SCAN": {"on a hop in which": "an atom of Ta moves 2.92 Å", "guest's nearest atoms' distances, Å": {"N": [2.04, 2.07, 2.23, 2.37, 2.56]}, "guest's Bader charge, e": 1.03, "guest's Bader volume, Å³": 12.3, "guest's moment, μB": 0.0, "relaxation volume, Å³": 20.5, "atoms around the guest (x y z from it, Å)": "N -1.29 0.41 1.53; N -0.21 -1.49 -1.42; N -0.31 1.79 -1.29; N 1.53 -1.23 1.33; N 1.60 1.57 1.24; Ta 2.69 0.07 0.28; N 2.22 0.22 -1.55; Ta -2.27 1.71 0.03; Ta -1.17 0.13 -2.66; Ta 0.48 -2.95 0.00; Ta -0.34 -1.21 2.73; N -2.85 0.20 -1.30; N -1.11 -2.74 1.36; Ta -0.29 1.80 2.76; Ta 0.66 3.29 0.04; Ta 1.47 -1.37 -2.71; Ta 1.41 1.72 -2.69"}, "path": {"about": "Energies here are r²SCAN's with the quicker settings, over form A, which is the lowest with the final ones. These hops can be repeated without end in this periodic cell, if perhaps not in an endless crystal, and each round advances the guest by 2.59 Å along [1 0 0] on average.", "forms": {"A": {"energy, eV": 0.0, "form": "The guest lies off the sites, 2.15 Å from the nearest."}, "B": {"energy, eV": 0.36, "form": "The guest is on a site of Ta, 0.13 Å from its centre. An atom of Ta (3.2 Å from the guest) lies off the sites, 2.15 Å from an atom of N."}, "C": {"energy, eV": 1.1, "form": "The guest is on a site of Ta, 0.05 Å from its centre. Empty or shared site: Ta (2.9 Å from the guest). An atom of Ta (3.1 Å from the guest) lies off the sites, 2.11 Å from an atom of N. An atom of Ta (3.1 Å from the guest) lies off the sites, 2.11 Å from an atom of N."}}, "hops": [{"from": "B", "to": "C", "in which": "an atom of Ta moves 2.92 Å", "top, eV": 4.56}, {"from": "C", "to": "C", "in which": "the guest moves 2.9 Å", "top, eV": 2.52}, {"from": "C", "to": "B", "in which": "an atom of Ta moves 2.92 Å", "top, eV": 4.56}]}, "notes_on_the_results": {"doubts": ["In r²SCAN this ideal crystal would gain by forming vacancies at any chemical potentials, so a real one probably differs from it, and nothing is given for an equilibrium."]}, "run_times": ["r²SCAN relaxation of the perfect supercell, in our DFT code (176 atoms): 78 s on 16 vCPUs (AMD EPYC).", "r²SCAN single points at the full cutoff, on the fine mesh with a search for lower electronic states, and on the coarse mesh, in our DFT code (176 atoms): 936 s on 32 vCPUs (Intel Xeon).", "single points in PBEsol, RPBE, optB86b-vdW, in our DFT code (176 atoms): 136 s on 8 vCPUs (AMD EPYC).", "relaxations of a reference crystal or molecule in each functional, in our DFT code, 8 runs (1 to 22 atoms): 5 to 45 s each on 8 vCPUs (AMD EPYC).", "a search for forms and paths with the learned potential PET-MAD-S 1.6, which only proposes structures (177 atoms): 5,404 s on 8 vCPUs (Intel Xeon).", "a stretch of the search for the lowest path, which is many r²SCAN relaxations and elastic bands, in our DFT code, 2 runs (177 atoms): 226 to 668 s each on one H100.", "a search for forms and paths with the learned potential PET-OMat-S 1.0, which only proposes structures (177 atoms): 7,135 s on 8 vCPUs (Intel Xeon).", "r²SCAN single points at the full cutoff, on the fine mesh with a search for lower electronic states, and on the coarse mesh, in our DFT code, 4 runs (177 atoms): 47 to 64 s each on one H100.", "single points in PBEsol, RPBE, optB86b-vdW, in our DFT code (177 atoms): 28 s on one H100."]}